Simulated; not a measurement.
{"title": "Diffusion of F through NbAl₃, as an interstitial", "series": ["F in intermetallic compounds, between the sites", "Light impurities in NbAl₃, between the sites"], "method": "Plane-wave PAW DFT in VASP 6.6.1, in a neutral periodic cell of the ideal crystal, of fixed size, with no spin–orbit coupling. The supercells have no spin, though PBEsol tested the guest's main structures for a moment. The learned potentials PET-OMat-S 1.0 and PET-MAD-S 1.6 proposed structures and shaped the optimiser's steps, and give none of the values. r²SCAN relaxed them with quicker settings: a coarse 2×2×2 k-mesh, a smearing of 0.2 eV, a cutoff of 400 eV, and softer PAW datasets, some with fewer semicore shells. Those also gave the guest's force constants, by central differences with the host held still. Its final energies are single points at 500 eV, with the recommended or harder datasets, on a 5×5×4 mesh in the coarse mesh's density (Harris's energy), extrapolated from a smearing of 0.1 eV to none. For those each structure was given any symmetry that it had within 0.1 Å, and stretched to those datasets' lattice, which was relaxed at 800 eV. r²SCAN+rVV10, PBEsol and RPBE gave single points at those structures on the coarse mesh, stretched to each one's own lattice (for r²SCAN+rVV10 only to first order, by the pressure), and take r²SCAN's correction for the mesh and its force constants. Each relaxed its own gases and elements.", "search": "Between them the potentials found 9 forms and tried 92 paths. r²SCAN's runs on those that could matter numbered 18 for single points, 2 for relaxations and 3 for searches for saddles. Each new saddle that converged was followed down to its ends. Twenty random cases were searched again, harder and from another seed but with the same potentials. They gave no path that was over 0.02 eV (1%) lower. The guest may push out a host atom that stays near, but the crystal has no other defect. In a real film, grain boundaries are often much faster than the lattice.", "definitions": "A migration barrier is the highest saddle of the lowest path found on which the guest can travel without end in those directions, over its lowest form. Directions are on the conventional cell's three axes. The diffusivity is a lone interstitial's, from harmonic transition-state theory for each hop found, summed over the crystal's network of them. It counts only the guest's own vibrations, and leaves out the host's, tunnelling, recrossing, expansion, melting and changes of phase. The theory fails where a barrier is under a few kT, and an error of 0.1 eV is 0.75 decades at 400 °C. The activation energy and D₀ are those of the tangent to ln D against 1/kT. The permeability is the interstitials' steady flux times a film's thickness, with 1 bar of each named gas on one side and no guest on the other. It assumes a dilute solution, surfaces in equilibrium with the gases, and that no compound of the guest forms, so under a reactive gas it's only a coefficient, to be scaled down to the guest's real activity. A relaxation volume is the defect's swelling of the crystal at a fixed shape: the rise in the cell's pressure times its volume, over the bulk modulus for an even scaling of the perfect crystal. A free crystal's can differ much where the crystal is anisotropic or its atoms shift under pressure, and a small one even in sign. The strain energy is roughly what the even swelling would release, and hasn't been taken off.", "known_errors": "We found no sound measurement for this sort of guest and host, so these values are unchecked. In tests, a still finer mesh moved barriers by up to 0.04 eV (3%) in eight cases, harder datasets at 600 eV by up to 0.01 eV (1%) in six, and a self-consistent density by as much in five. The fine mesh's own correction can be 0.2 eV (about 10%), so the path that the coarse one chose may not be quite the lowest. The cell's size wasn't tested. Relaxation volumes come from the coarse mesh, and were up to 12% off for five interstitials, and probably about 20% for copper's vacancy, though one doubtful test gave 50%. A hop that seemed to lie well under the highest had only one single point, which can miss its top.", "host": {"name": "NbAl₃", "structure": "TiAl₃ type", "space_group": "I4/mmm (139)", "r²SCAN lattice constants, Å": [3.831, 3.831, 8.57], "r²SCAN bulk modulus, under a uniform stretch with no relaxation, GPa": 137, "supercell": "108 sites, about 12 Å or more from their images", "formation energy, eV per atom": {"r²SCAN": -0.48, "r²SCAN+rVV10": -0.48, "PBEsol": -0.42, "RPBE": -0.42}, "r²SCAN mean Bader charges, e": {"Nb": -0.7, "Al": 0.23}}, "traps": "In r²SCAN, the Al vacancy binds this guest by 1.52 eV. In r²SCAN, the Nb vacancy binds this guest by 2.38 eV. Such traps lower the effective diffusivity, but not the steady permeation by interstitials.", "values": {"migration barrier within the (0 0 1) plane, eV": {"static": {"r²SCAN": 0.43, "r²SCAN+rVV10": 0.43, "PBEsol": 0.38, "RPBE": 0.32}, "with zero-point energies": {"r²SCAN": 0.41, "r²SCAN+rVV10": 0.41, "PBEsol": 0.36, "RPBE": 0.3}}, "migration barrier in all three dimensions, eV": {"static": {"r²SCAN": 1.19, "r²SCAN+rVV10": 1.2, "PBEsol": 1.01, "RPBE": 0.98}, "with zero-point energies": {"r²SCAN": 1.19, "r²SCAN+rVV10": 1.19, "PBEsol": 1.0, "RPBE": 0.98}}, "agreement": "r²SCAN, r²SCAN+rVV10, PBEsol and RPBE put the lowest static barrier from 0.32 to 0.43 eV, a spread of 26% of r²SCAN's value.", "diffusivity in the fastest direction": {"direction, in r²SCAN at 400 °C": "within the (0 0 1) plane", "log₁₀ D, with D in m²/s": {"100 °C": {"r²SCAN": -12.3, "r²SCAN+rVV10": -12.4, "PBEsol": -11.7, "RPBE": -10.9}, "400 °C": {"r²SCAN": -9.8, "r²SCAN+rVV10": -9.8, "PBEsol": -9.4, "RPBE": -9.0}, "800 °C": {"r²SCAN": -8.6, "r²SCAN+rVV10": -8.6, "PBEsol": -8.3, "RPBE": -8.1}}, "activation energy at 400 °C, eV": {"r²SCAN": 0.43, "r²SCAN+rVV10": 0.43, "PBEsol": 0.38, "RPBE": 0.32}, "log₁₀ D₀ at 400 °C, with D₀ in m²/s": {"r²SCAN": -6.6, "r²SCAN+rVV10": -6.5, "PBEsol": -6.5, "RPBE": -6.6}}, "diffusivity in the slowest direction": {"direction, in r²SCAN at 400 °C": "along [0 0 1]", "log₁₀ D, with D in m²/s": {"100 °C": {"r²SCAN": -22.5, "r²SCAN+rVV10": -22.6, "PBEsol": -20.0, "RPBE": -19.7}, "400 °C": {"r²SCAN": -15.3, "r²SCAN+rVV10": -15.3, "PBEsol": -13.9, "RPBE": -13.8}, "800 °C": {"r²SCAN": -12.0, "r²SCAN+rVV10": -12.0, "PBEsol": -11.1, "RPBE": -11.0}}, "activation energy at 400 °C, eV": {"r²SCAN": 1.19, "r²SCAN+rVV10": 1.2, "PBEsol": 1.01, "RPBE": 0.99}, "log₁₀ D₀ at 400 °C, with D₀ in m²/s": {"r²SCAN": -6.4, "r²SCAN+rVV10": -6.4, "PBEsol": -6.4, "RPBE": -6.4}}, "log₁₀ of the permeability in the fastest direction, in atoms m⁻¹ s⁻¹": {"under F₂": {"100 °C": {"r²SCAN": 21.5, "r²SCAN+rVV10": 22.4, "PBEsol": 20.0, "RPBE": 16.3}, "400 °C": {"r²SCAN": 20.1, "r²SCAN+rVV10": 20.5, "PBEsol": 19.2, "RPBE": 17.1}, "800 °C": {"r²SCAN": 19.5, "r²SCAN+rVV10": 19.8, "PBEsol": 18.9, "RPBE": 17.6}}, "under HF and H₂": {"100 °C": {"r²SCAN": -15.9, "r²SCAN+rVV10": -15.0, "PBEsol": -17.1, "RPBE": -19.4}, "400 °C": {"r²SCAN": -0.8, "r²SCAN+rVV10": -0.3, "PBEsol": -1.5, "RPBE": -2.8}, "800 °C": {"r²SCAN": 6.2, "r²SCAN+rVV10": 6.6, "PBEsol": 5.8, "RPBE": 5.0}}}}, "the lowest form, in r²SCAN": {"form": "The guest lies 1.46 Å from the nearest site, which is one of Al.", "guest's nearest atoms' distances, Å": {"Al": [1.8, 1.8], "Nb": [2.19]}, "guest's Bader charge, e": -1.04, "guest's Bader volume, Å³": 9.5, "quanta of the guest's vibrations, meV": [23, 53, 61], "relaxation volume, Å³": 12.2, "strain energy of the fixed cell, eV": 0.04, "atoms around the guest (x y z from it, Å)": "Al 0.71 -1.61 0.37; Al -1.61 0.71 0.37; Nb 0.64 0.64 -1.99; Al 0.61 0.61 2.52; Al 2.63 0.64 0.26; Al 0.64 2.63 0.26; Al -1.33 -1.33 -2.03; Nb -1.35 -1.35 2.48; Al 2.54 -1.30 -1.85; Al -1.30 2.54 -1.85; Al -1.34 -3.22 0.27; Al -3.22 -1.34 0.27"}, "the highest saddle for travel within the (0 0 1) plane, in r²SCAN": {"on a hop in which": "the guest moves 1.1 Å", "form": "The guest lies 1.36 Å from the nearest site, which is one of Al.", "guest's nearest atoms' distances, Å": {"Al": [1.75, 1.75]}, "guest's Bader charge, e": -1.05, "guest's Bader volume, Å³": 9.8, "quanta of the guest's vibrations across the path, meV": [15, 77], "relaxation volume, Å³": 13.0, "strain energy of the fixed cell, eV": 0.04, "atoms around the guest (x y z from it, Å)": "Al 1.24 -1.24 0.00; Al -1.24 1.24 0.00; Nb -0.99 -0.99 2.21; Nb 0.99 0.99 -2.21; Al 0.98 0.98 2.29; Al -0.98 -0.98 -2.29; Al 2.89 0.97 -0.01; Al 0.97 2.89 -0.01; Al -0.97 -2.89 0.01; Al -2.89 -0.97 0.01"}, "the highest saddle for travel in all three dimensions, in r²SCAN": {"on a hop in which": "the guest moves 1.69 Å", "form": "The guest lies 1.19 Å from the nearest site, which is one of Al.", "guest's nearest atoms' distances, Å": {"Al": [1.69]}, "guest's Bader charge, e": -1.02, "guest's Bader volume, Å³": 9.2, "quanta of the guest's vibrations across the path, meV": [53, 71], "relaxation volume, Å³": 15.4, "strain energy of the fixed cell, eV": 0.06, "atoms around the guest (x y z from it, Å)": "Al 0.00 -1.69 0.00; Nb 2.08 0.77 0.00; Nb -2.08 0.77 0.00; Al 0.00 0.81 -2.25; Al 0.00 0.81 2.25; Al 0.00 2.65 0.00; Al 1.95 -1.20 -2.14; Al -1.95 -1.20 -2.14; Al -1.95 -1.20 2.14; Al 1.95 -1.20 2.14"}, "path": {"about": "These hops can be repeated without end, with any steps between forms that differ by under 0.35 Å, which are taken to have no barrier and aren't listed. Energies here are r²SCAN's with the quicker settings, which can be 0.1 eV or more off, over form A, which is the lowest. A form with no energy wasn't fully relaxed in DFT, and its shape may be a learned potential's.", "forms": {"A": {"energy, eV": 0.0, "form": "The guest lies 1.46 Å from the nearest site, which is one of Al.", "guest's nearest atoms' distances, Å": {"Al": [1.8, 1.8], "Nb": [2.19]}}}, "hops": [{"from": "A", "to": "A", "in which": "the guest moves 1.23 Å", "top, eV": 0.19}, {"from": "A", "to": "A", "in which": "the guest moves 1.1 Å", "top, eV": 0.34}]}, "notes_on_the_results": {"doubts": ["With the quicker settings, which chose the path, r²SCAN's barrier was 0.34 eV."]}, "run_times": ["a perfect crystal, relaxed in r²SCAN in VASP, 4 runs (1 to 4 atoms): 50 to 892 s each on 32 vCPUs (AMD EPYC).", "a perfect crystal, relaxed in PBEsol in VASP, 3 runs (1 to 4 atoms): 27 to 309 s each on 32 vCPUs (AMD EPYC).", "a perfect crystal, relaxed in RPBE in VASP, 3 runs (1 to 4 atoms): 27 to 471 s each on 32 vCPUs (AMD EPYC, Intel Xeon).", "a perfect crystal, relaxed in r²SCAN+rVV10 in VASP, 3 runs (1 to 4 atoms): 52 to 593 s each on 32 vCPUs (AMD EPYC).", "a reference gas, relaxed in r²SCAN in VASP, with its vibrations, 3 runs (2 atoms): 197 to 355 s each on 16 vCPUs (AMD EPYC, Intel Xeon).", "a reference gas, relaxed in PBEsol in VASP, with its vibrations, 3 runs (2 atoms): 142 to 195 s each on 16 vCPUs (AMD EPYC, Intel Xeon).", "a reference gas, relaxed in RPBE in VASP, with its vibrations, 3 runs (2 atoms): 90 to 153 s each on 16 vCPUs (AMD EPYC).", "a reference gas, relaxed in r²SCAN+rVV10 in VASP, with its vibrations, 3 runs (2 atoms): 550 to 829 s each on 16 vCPUs (AMD EPYC).", "single points in r²SCAN and r²SCAN+rVV10 in VASP, with Bader charges by critic2, and r²SCAN's levels on the fine mesh, 5 runs (108 to 109 atoms): 2,622 to 6,093 s each on 32 vCPUs (AMD EPYC, Intel Xeon).", "a PBEsol single point in VASP, on the coarse mesh, 5 runs (108 to 109 atoms): 289 to 697 s each on 16 vCPUs (AMD EPYC, Intel Xeon).", "a RPBE single point in VASP, on the coarse mesh, 5 runs (108 to 109 atoms): 442 to 714 s each on 16 vCPUs (AMD EPYC, Intel Xeon).", "a search for forms and paths with the learned potential PET-OMat-S 1.0, which only proposes structures (109 atoms): 397 s on 8 vCPUs (Intel Xeon).", "a search for forms and paths with the learned potential PET-MAD-S 1.6, which only proposes structures (109 atoms): 1,056 s on 8 vCPUs (AMD EPYC).", "the choice of the next runs, with any further paths from the learned potential PET-OMat-S 1.0, 10 runs: 2 to 3 s each on 4 vCPUs (AMD EPYC, Intel Xeon).", "a r²SCAN single point in VASP, to screen a proposed structure, 18 runs (109 atoms): 303 to 1,397 s each on 16 vCPUs (AMD EPYC, Intel Xeon).", "a r²SCAN relaxation in VASP, with the guest's force constants, 2 runs (109 atoms): 1,699 to 2,810 s each on 32 vCPUs (AMD EPYC, Intel Xeon).", "a r²SCAN search for a saddle in VASP, with the guest's force constants and a descent to its ends, 3 runs (109 atoms): 1,914 to 3,334 s each on 32 vCPUs (AMD EPYC, Intel Xeon).", "PBEsol single points in VASP, with and without spin, 2 runs (109 atoms): 1,122 to 1,268 s each on 16 vCPUs (AMD EPYC, Intel Xeon)."]}